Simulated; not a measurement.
{"material": "Ia-3 Gd₂O₃(110) on Fm-3m MgO(100)", "family": "junctions of semiconductors and insulators", "design": {"substrate": "MgO", "film": "Gd2O3", "fit": 1}, "method": "One abrupt interface between two stoichiometric slabs in vacuum, at 0 K, with the film strained to the substrate. Indices are on the axes of each space group's standard setting. Each crystal was relaxed beforehand in r²SCAN+rVV10 in VASP. The learned potential PET-MAD ranked its faces and endings, and with D3 chose the arrangement, and but for magnetic metals and some other magnets set the film's thinning and inner displacements and each slab's far face, which DFT holds as they are. r²SCAN+rVV10 in our DFT code (PAW, 480 eV, dipole correction) relaxed up to 6 Å on each side of the interface, and the same atoms of each slab alone, for up to three pairs of endings. The values are those of the pair with the highest work of separation less the cost of its two cuts, which is the potential's less what the bare slabs gain in DFT. Band edges are those of the unstrained bulk crystals in HSE06, plus any spin–orbit shift from r²SCAN in VASP, lined up by the atoms' potentials in each slab's middle, and followed to the interface along any field there.", "check_against_measurements": {"summary": "The valence offsets were compared with published measurements on 103 pairs, whatever face was measured, and the conduction offsets on 40, many of them derived from measured gaps. They were 0.91 and 0.93 eV off (root mean square). Half of the valence offsets were within 0.38 eV, but 19 missed by over 1 eV, and the worst by 3.9 eV. Sorted afterwards, those with a face that is said to be made neutral by a partly filled plane, or with a warning of a field, did no better than predicting no change, and those with a gap of over 6 eV were about 1.2 eV off. The work and the dipole are unchecked. About a fifth of the library was added after this comparison: most of its magnets, ordered alloys and semimetals, every crystal of over 24 atoms, and those with Pr, Nd or a noble gas.", "properties": {"valence offset": {"bar": "missed, with a mean error in a change of 0.92 eV, against a bar of 0.35 and 1.76 for predicting no change", "least_change_taken_as_resolved": "0.95 eV"}, "conduction offset": {"bar": "missed, with a mean error in a change of 0.70 eV, against a bar of 0.35 and 1.42 for predicting no change", "least_change_taken_as_resolved": "0.95 eV"}}}, "known_limit": "Where our DFT code holds a lanthanide's 4f shell in the core, it uses pslibrary's PAW files with an added f projector. That projector was set by agreement with VASP, so a repeat in VASP isn't wholly independent. Our DFT code often warns that a k-mesh, which is shifted off Γ, lacks the crystal's symmetry. For 107 bulk crystals with that warning, the HSE06 gaps were within 0.1 eV of VASP's. Its effect on the slabs is untested.", "warnings": ["The 4f electrons of Gd are held in the core, as for a trivalent atom, by pslibrary's PAW files with an added f projector that was set by agreement with VASP.", "Only those faces of Gd₂O₃ that have small cells were tried, so it may have one of lower energy.", "Nothing tests how far the two crystals would react in time, or whether this interface could be grown. Other faces, endings or oxygen contents can give very different values."], "substrate": {"formula": "MgO", "space_group": "Fm-3m", "lattice_lengths_A": [4.185, 4.185, 4.185], "face": "(100)", "cells_in_the_ending": 1, "outer_planes_before_relaxing": "MgO, MgO at 2.1 Å", "on_the_relaxed_bare_face": "each element's outermost atom lies at a depth of 0.0 Å for O and 0.0 Å for Mg", "hse06_gap_eV": 6.69, "r2scan_rvv10_gap_without_spin_orbit_coupling_eV": 5.78, "spin_orbit_coupling_included": false, "bare_ionisation_energy_eV": 6.3, "bare_electron_affinity_eV": -0.39}, "film": {"formula": "Gd2O3", "space_group": "Ia-3", "lattice_lengths_A": [10.717, 10.717, 10.717], "face": "(110)", "cells_in_the_ending": 1, "outer_planes_before_relaxing": "Gd₃O₃, GdO₃ at 0.4 Å, GdO₃ at 1.9 Å, Gd₃O₂ at 2.2 Å", "on_the_relaxed_bare_face": "each element's outermost atom lies at a depth of 0.0 Å for O and 0.0 Å for Gd", "note": "The lattice lengths are the unstrained crystal's, and the bare levels the strained film's.", "hse06_gap_eV": 5.39, "r2scan_rvv10_gap_without_spin_orbit_coupling_eV": 4.34, "spin_orbit_coupling_included": true, "bare_ionisation_energy_eV": 5.7, "bare_electron_affinity_eV": 0.31}, "fit": "1 cell of Gd₂O₃(110) on 9 of MgO(100), with [1-11] along [011], in 78.8 Å² and 262 atoms; the film is strained by +1.5% and −4.3% in the plane and +1.2% along its normal", "values": {"valence_offset_eV": 0.1, "conduction_offset_eV": -1.2, "work_of_separation_J_per_m2": 0.94, "shortest_distance_across_A": 2.11, "interface_dipole_eV": -0.5, "alignment": "between types I and II, as the two valence edges are nearly level"}, "standard_errors": {}, "definitions": {"valence_offset_eV": "The film's valence edge less the substrate's.", "conduction_offset_eV": "The film's conduction edge less the substrate's.", "work_of_separation_J_per_m2": "The energy to part the interface into two relaxed slabs, with the film still strained.", "shortest_distance_across_A": "The shortest distance between an atom of the substrate and one of the film.", "interface_dipole_eV": "How far joining raises the film's levels against the substrate's, from where a common vacuum level puts them."}, "search": ["the learned potential PET-MAD, with D3's dispersion, relaxed 32 placings of 2 pairs of endings, and has a work of separation of 1.09 J/m² for this one", "MgO ends, before relaxing and in one cell of its face, in MgO, MgO at 2.1 Å", "Gd₂O₃ ends, before relaxing and in one cell of its face, in Gd₃O₃, GdO₃ at 0.4 Å, GdO₃ at 1.9 Å, Gd₃O₂ at 2.2 Å", "the potential has no spin, and was given Y in place of Gd"], "other_endings": ["in the same DFT with Gd₂O₃ ending in GdO₃, Gd₃O₂ at 0.4 Å, O at 0.6 Å, Gd₃O₃ at 2.1 Å, which ranks 0.08 J/m² behind: valence offset −0.13 eV, conduction offset −1.43 eV, dipole −0.51 eV and work of separation 0.85 J/m², with a bare ionisation energy of 5.91 eV for Gd₂O₃ and O–Mg nearest across (its joined cell's furthest atom, of O, moved 1.19 Å)"], "bonding": "shortest distance across 2.11 Å (O–Mg, the film's atom first); contacts within 1.17 times their covalent radii and 0.7 Å of both atoms' shortest: O–Mg 3.8 per nm² at 2.11–2.30 Å, Gd–O 6.3 per nm² at 2.43–2.96 Å, Gd–Mg 3.8 per nm² at 2.97–3.05 Å", "structure": {"cell_A": [[-8.877, 0.0, 0.0], [-2.959, -8.877, 0.0], [0.0, 0.0, 50.4]], "symbols": "Mg O Mg O Mg O Mg O Mg O Mg O Mg O Mg O Mg O Mg O Mg O Mg O Mg O Mg O Mg O Mg O Mg O Mg O Mg O Mg O Mg O Mg O Mg O Mg O Mg O Mg O Mg O Mg O Mg O Mg O Mg O Mg O Mg O Mg O Mg O Mg O Mg O Mg O Mg O Mg O Mg O Mg O Mg O Mg O Mg O Mg O Mg O Mg O Mg O Mg O Mg O Mg O Mg O Mg O Mg O Mg O Mg O Mg O Mg O Mg O Mg O Mg O Mg O Mg O Mg O Mg O Mg O Mg O Mg O Mg O Mg O Mg O Mg O Mg O Mg O Mg O Mg O Mg O Mg O Mg O Mg O O Gd O O Gd Gd O O Gd O Gd O O O Gd Gd O O O Gd O Gd O O Gd Gd O O Gd O Gd O O O Gd Gd O O O Gd O Gd O O Gd Gd O O Gd O Gd O O O Gd Gd O O O Gd O Gd O O Gd Gd O O Gd O Gd O O O Gd Gd O O O Gd O Gd O O Gd Gd O O Gd O Gd O O O Gd Gd O O O Gd", "substrate_atoms": 162, "positions_from_the_learned_potential_A": [[-8.88, -5.92, 7.01], [-7.4, -4.44, 6.99], [-7.4, -4.44, 9.1], [-8.88, -5.92, 9.12], [-5.92, -2.96, 11.19], [-7.4, -4.44, 11.21], [-7.4, -4.44, 13.29], [-8.88, -2.96, 13.29], [-8.88, -5.92, 15.39], [-7.4, -4.44, 15.39], [-7.4, -4.44, 17.48], [-5.92, -5.92, 17.48], [-8.87, -5.91, 19.58], [-7.39, -4.44, 19.56], [-7.42, -4.43, 21.68], [-8.86, -5.9, 21.65], [-8.77, -5.9, 24.13], [-7.35, -4.34, 23.77], [-8.88, -2.96, 7.01], [-7.4, -1.48, 6.99], [-7.4, -1.48, 9.1], [-8.88, -2.96, 9.12], [-5.92, -0.0, 11.19], [-7.4, -1.48, 11.21], [-7.4, -1.48, 13.29], [-8.88, -0.0, 13.29], [-8.88, -2.96, 15.39], [-7.4, -1.48, 15.39], [-7.4, -1.48, 17.48], [-5.92, -2.96, 17.48], [-8.89, -2.97, 19.58], [-7.4, -1.48, 19.56], [-7.41, -1.51, 21.65], [-8.9, -2.98, 21.64], [-8.97, -2.92, 23.73], [-7.41, -1.54, 23.7], [-5.92, -5.92, 7.01], [-4.44, -4.44, 6.99], [-4.44, -4.44, 9.1], [-5.92, -5.92, 9.12], [-2.96, -2.96, 11.19], [-4.44, -4.44, 11.21], [-4.44, -4.44, 13.29], [-5.92, -2.96, 13.29], [-5.92, -5.92, 15.39], [-4.44, -4.44, 15.39], [-4.44, -4.44, 17.48], [-2.96, -5.92, 17.48], [-5.92, -5.92, 19.58], [-4.43, -4.44, 19.56], [-4.41, -4.45, 21.67], [-5.91, -5.92, 21.66], [-5.94, -5.85, 23.68], [-4.41, -4.46, 23.73], [-5.92, -2.96, 7.01], [-4.44, -1.48, 6.99], [-4.44, -1.48, 9.1], [-5.92, -2.96, 9.12], [-2.96, -0.0, 11.19], [-4.44, -1.48, 11.21], [-4.44, -1.48, 13.29], [-5.92, -0.0, 13.29], [-5.92, -2.96, 15.39], [-4.44, -1.48, 15.39], [-4.44, -1.48, 17.48], [-2.96, -2.96, 17.48], [-5.91, -2.96, 19.58], [-4.43, -1.48, 19.55], [-4.43, -1.46, 21.65], [-5.89, -2.95, 21.64], [-5.84, -2.97, 23.73], [-4.5, -1.41, 23.86], [-5.92, -0.0, 7.01], [-7.4, -7.4, 6.99], [-7.4, -7.4, 9.1], [-5.92, -0.0, 9.12], [-5.92, -5.92, 11.19], [-7.4, -7.4, 11.21], [-7.4, -7.4, 13.29], [-8.88, -5.92, 13.29], [-5.92, -0.0, 15.39], [-7.4, -7.4, 15.39], [-7.4, -7.4, 17.48], [-2.96, -0.0, 17.48], [-8.88, -8.87, 19.57], [-7.4, -7.39, 19.56], [-7.4, -7.38, 21.7], [-5.91, -0.01, 21.62], [-8.96, -8.84, 23.62], [-7.38, -7.4, 23.83], [-2.96, -5.92, 7.01], [-1.48, -4.44, 6.99], [-1.48, -4.44, 9.1], [-2.96, -5.92, 9.12], [-8.88, -2.96, 11.19], [-1.48, -4.44, 11.21], [-1.48, -4.44, 13.29], [-2.96, -2.96, 13.29], [-2.96, -5.92, 15.39], [-1.48, -4.44, 15.39], [-1.48, -4.44, 17.48], [-8.88, -5.92, 17.48], [-2.96, -5.92, 19.58], [-1.49, -4.44, 19.56], [-10.35, -4.48, 21.71], [-2.96, -5.93, 21.67], [-2.9, -5.99, 23.92], [-1.5, -4.43, 23.92], [-2.96, -2.96, 7.01], [-1.48, -1.48, 6.99], [-1.48, -1.48, 9.1], [-2.96, -2.96, 9.12], [-0.0, -0.0, 11.19], [-1.48, -1.48, 11.21], [-1.48, -1.48, 13.29], [-2.96, -0.0, 13.29], [-2.96, -2.96, 15.39], [-1.48, -1.48, 15.39], [-1.48, -1.48, 17.48], [-8.88, -2.96, 17.48], [-2.96, -2.97, 19.58], [-1.48, -1.48, 19.56], [-1.49, -1.47, 21.64], [-2.96, -2.96, 21.66], [-2.96, -2.95, 23.75], [-1.49, -1.47, 23.64], [-2.96, -0.0, 7.01], [-4.44, -7.4, 6.99], [-4.44, -7.4, 9.1], [-2.96, -0.0, 9.12], [-2.96, -5.92, 11.19], [-4.44, -7.4, 11.21], [-4.44, -7.4, 13.29], [-5.92, -5.92, 13.29], [-2.96, -0.0, 15.39], [-4.44, -7.4, 15.39], [-4.44, -7.4, 17.48], [-0.0, -0.0, 17.48], [-5.92, -8.87, 19.58], [-4.44, -7.4, 19.56], [-4.43, -7.41, 21.69], [-5.93, -8.86, 21.66], [-2.92, -0.05, 23.9], [-4.48, -7.4, 23.9], [-0.0, -0.0, 7.01], [-10.36, -7.4, 6.99], [-10.36, -7.4, 9.1], [-0.0, -0.0, 9.12], [-8.88, -5.92, 11.19], [-10.36, -7.4, 11.21], [-10.36, -7.4, 13.29], [-2.96, -5.92, 13.29], [0.0, 0.0, 15.39], [-10.36, -7.4, 15.39], [-10.36, -7.4, 17.48], [-8.88, -8.88, 17.48], [-11.83, -8.87, 19.58], [-10.35, -7.4, 19.56], [-10.35, -7.36, 21.67], [-2.96, -8.87, 21.64], [-8.82, -0.06, 23.76], [-10.33, -7.44, 23.68], [-9.87, -5.86, 43.41], [-4.99, -3.88, 43.24], [-7.15, -3.65, 43.35], [-3.59, -8.53, 43.2], [-7.74, -5.86, 43.03], [-1.79, -1.44, 43.01], [-2.87, -3.36, 43.22], [-8.18, -8.05, 42.77], [-10.43, -7.87, 42.84], [-5.44, -5.89, 42.79], [-1.69, -4.64, 41.7], [-2.78, -0.41, 41.45], [-5.22, -2.77, 41.42], [-0.82, -2.46, 41.41], [-7.52, -2.85, 41.31], [-4.58, -7.33, 41.38], [-7.22, -0.61, 41.16], [-8.39, -5.03, 41.13], [-2.44, -6.74, 41.13], [-4.96, -0.48, 41.05], [-5.37, -5.9, 39.74], [-1.95, -1.63, 39.61], [-2.52, -3.93, 39.65], [-8.44, -7.8, 39.5], [-10.67, -8.13, 39.4], [-4.74, -3.7, 39.39], [-4.03, -8.45, 39.31], [-6.96, -3.45, 39.19], [-7.55, -5.76, 39.17], [-4.09, -1.5, 39.07], [-4.55, -6.85, 37.79], [-7.05, -0.64, 37.72], [-1.13, -2.3, 37.67], [-11.13, -6.79, 37.62], [-1.97, -4.5, 37.52], [-4.88, -0.07, 37.55], [-8.69, -4.92, 37.45], [-4.27, -4.6, 37.37], [-6.72, -6.99, 37.39], [-7.84, -2.72, 37.28], [-4.01, -1.4, 35.95], [-10.84, -8.28, 35.89], [-4.26, -8.08, 35.87], [-6.71, -3.84, 35.68], [-1.77, -1.47, 35.62], [-7.7, -5.91, 35.62], [-8.68, -7.98, 35.56], [-2.25, -3.74, 35.37], [-4.55, -3.54, 35.35], [-8.41, -1.54, 35.29], [-4.59, -0.22, 33.96], [-8.67, -4.82, 33.85], [-11.12, -7.22, 33.87], [-6.7, -6.9, 33.8], [-4.54, -7.32, 33.72], [-7.54, -2.87, 33.69], [-4.25, -5.04, 33.62], [-2.43, -0.64, 33.57], [-5.38, -2.31, 33.51], [-1.96, -4.97, 33.45], [-8.34, -1.44, 32.1], [-7.84, -6.07, 32.02], [-8.42, -8.38, 32.0], [-2.5, -3.38, 31.9], [-4.74, -3.69, 31.78], [-10.65, -8.13, 31.78], [-6.97, -4.0, 31.66], [-4.01, -7.88, 31.57], [-1.64, -1.31, 31.55], [-10.01, -5.94, 31.46], [-7.5, -2.39, 30.17], [-4.08, -5.09, 30.09], [-7.01, -6.77, 30.08], [-5.21, -2.34, 29.97], [-4.9, -0.09, 29.94], [-1.91, -4.48, 29.96], [-2.74, -0.49, 29.75], [-7.22, -0.14, 29.72], [-9.65, -2.53, 29.72], [-4.88, -7.18, 29.69], [-9.96, -5.84, 28.37], [-4.91, -3.9, 28.32], [-7.22, -3.74, 28.34], [-3.74, -8.28, 28.02], [-7.73, -5.97, 28.07], [-1.7, -1.5, 27.92], [-2.79, -3.46, 27.99], [-8.12, -8.2, 27.82], [-10.44, -8.0, 27.72], [-5.51, -6.0, 27.71], [-1.6, -4.64, 26.49], [-2.76, -0.32, 26.09], [-5.26, -2.95, 26.29], [-9.57, -2.61, 26.26], [-7.49, -3.01, 26.32], [-4.62, -7.31, 26.29], [-7.06, -0.75, 26.35], [-8.41, -5.27, 26.07], [-2.69, -6.44, 25.97], [-4.87, -0.86, 26.24]], "relaxed_positions_A": [[-8.88, -5.92, 7.01], [-7.4, -4.44, 6.99], [-7.4, -4.44, 9.1], [-8.88, -5.92, 9.12], [-5.92, -2.96, 11.19], [-7.4, -4.44, 11.21], [-7.4, -4.44, 13.29], [-8.88, -2.96, 13.29], [-8.88, -5.92, 15.39], [-7.4, -4.44, 15.39], [-7.4, -4.44, 17.48], [-5.92, -5.92, 17.48], [-8.87, -5.92, 19.58], [-7.39, -4.44, 19.58], [-7.42, -4.43, 21.69], [-8.86, -5.91, 21.69], [-8.79, -5.91, 24.14], [-7.35, -4.34, 23.83], [-8.88, -2.96, 7.01], [-7.4, -1.48, 6.99], [-7.4, -1.48, 9.1], [-8.88, -2.96, 9.12], [-5.92, -0.0, 11.19], [-7.4, -1.48, 11.21], [-7.4, -1.48, 13.29], [-8.88, 0.0, 13.29], [-8.88, -2.96, 15.39], [-7.4, -1.48, 15.39], [-7.4, -1.48, 17.48], [-5.92, -2.96, 17.48], [-8.89, -2.97, 19.57], [-7.4, -1.49, 19.57], [-7.41, -1.5, 21.65], [-8.9, -2.98, 21.66], [-8.98, -2.92, 23.73], [-7.39, -1.55, 23.74], [-5.92, -5.92, 7.01], [-4.44, -4.44, 6.99], [-4.44, -4.44, 9.1], [-5.92, -5.92, 9.12], [-2.96, -2.96, 11.19], [-4.44, -4.44, 11.21], [-4.44, -4.44, 13.29], [-5.92, -2.96, 13.29], [-5.92, -5.92, 15.39], [-4.44, -4.44, 15.39], [-4.44, -4.44, 17.48], [-2.96, -5.92, 17.48], [-5.92, -5.92, 19.58], [-4.43, -4.45, 19.58], [-4.41, -4.46, 21.68], [-5.92, -5.92, 21.68], [-5.94, -5.86, 23.68], [-4.42, -4.46, 23.76], [-5.92, -2.96, 7.01], [-4.44, -1.48, 6.99], [-4.44, -1.48, 9.1], [-5.92, -2.96, 9.12], [-2.96, -0.0, 11.19], [-4.44, -1.48, 11.21], [-4.44, -1.48, 13.29], [-5.92, 0.0, 13.29], [-5.92, -2.96, 15.39], [-4.44, -1.48, 15.39], [-4.44, -1.48, 17.48], [-2.96, -2.96, 17.48], [-5.91, -2.96, 19.57], [-4.43, -1.48, 19.57], [-4.43, -1.46, 21.65], [-5.89, -2.96, 21.66], [-5.84, -2.97, 23.71], [-4.49, -1.42, 23.87], [-5.92, -0.0, 7.01], [-7.4, -7.4, 6.99], [-7.4, -7.4, 9.1], [-5.92, -0.0, 9.12], [-5.92, -5.92, 11.19], [-7.4, -7.4, 11.21], [-7.4, -7.4, 13.29], [-8.88, -5.92, 13.29], [-5.92, 0.0, 15.39], [-7.4, -7.4, 15.39], [-7.4, -7.4, 17.48], [-2.96, 0.0, 17.48], [-8.88, -8.87, 19.57], [-7.4, -7.39, 19.58], [-7.4, -7.38, 21.7], [-5.91, -0.01, 21.63], [-8.96, -8.84, 23.61], [-7.38, -7.42, 23.89], [-2.96, -5.92, 7.01], [-1.48, -4.44, 6.99], [-1.48, -4.44, 9.1], [-2.96, -5.92, 9.12], [-8.88, -2.96, 11.19], [-1.48, -4.44, 11.21], [-1.48, -4.44, 13.29], [-2.96, -2.96, 13.29], [-2.96, -5.92, 15.39], [-1.48, -4.44, 15.39], [-1.48, -4.44, 17.48], [-8.88, -5.92, 17.48], [-2.96, -5.92, 19.58], [-1.48, -4.44, 19.58], [-10.35, -4.48, 21.71], [-2.96, -5.93, 21.7], [-2.9, -6.0, 23.91], [-1.52, -4.44, 23.96], [-2.96, -2.96, 7.01], [-1.48, -1.48, 6.99], [-1.48, -1.48, 9.1], [-2.96, -2.96, 9.12], [-0.0, -0.0, 11.19], [-1.48, -1.48, 11.21], [-1.48, -1.48, 13.29], [-2.96, 0.0, 13.29], [-2.96, -2.96, 15.39], [-1.48, -1.48, 15.39], [-1.48, -1.48, 17.48], [-8.88, -2.96, 17.48], [-2.96, -2.97, 19.58], [-1.48, -1.48, 19.57], [-1.49, -1.47, 21.65], [-2.97, -2.96, 21.69], [-2.96, -2.95, 23.76], [-1.49, -1.48, 23.66], [-2.96, -0.0, 7.01], [-4.44, -7.4, 6.99], [-4.44, -7.4, 9.1], [-2.96, -0.0, 9.12], [-2.96, -5.92, 11.19], [-4.44, -7.4, 11.21], [-4.44, -7.4, 13.29], [-5.92, -5.92, 13.29], [-2.96, 0.0, 15.39], [-4.44, -7.4, 15.39], [-4.44, -7.4, 17.48], [0.0, 0.0, 17.48], [-5.92, -8.87, 19.58], [-4.44, -7.4, 19.58], [-4.43, -7.41, 21.7], [-5.93, -8.86, 21.69], [-2.91, -0.05, 23.88], [-4.48, -7.39, 23.91], [-0.0, -0.0, 7.01], [-10.36, -7.4, 6.99], [-10.36, -7.4, 9.1], [-0.0, -0.0, 9.12], [-8.88, -5.92, 11.19], [-10.36, -7.4, 11.21], [-10.36, -7.4, 13.29], [-2.96, -5.92, 13.29], [0.0, 0.0, 15.39], [-10.36, -7.4, 15.39], [-10.36, -7.4, 17.48], [-8.88, -8.88, 17.48], [-11.83, -8.87, 19.58], [-10.35, -7.39, 19.57], [-10.35, -7.37, 21.68], [-2.96, -8.88, 21.67], [-8.83, -0.06, 23.79], [-10.33, -7.44, 23.71], [-9.89, -5.82, 43.58], [-5.02, -3.85, 43.42], [-7.17, -3.61, 43.53], [-3.61, -8.49, 43.38], [-7.76, -5.83, 43.21], [-1.81, -1.4, 43.19], [-2.89, -3.32, 43.39], [-8.2, -8.01, 42.95], [-10.45, -7.83, 43.02], [-5.46, -5.85, 42.97], [-1.71, -4.6, 41.88], [-2.8, -0.37, 41.63], [-5.24, -2.73, 41.6], [-0.84, -2.42, 41.59], [-7.55, -2.81, 41.49], [-4.6, -7.29, 41.56], [-7.24, -0.57, 41.34], [-8.41, -4.99, 41.31], [-2.46, -6.7, 41.31], [-4.98, -0.45, 41.22], [-5.39, -5.86, 39.92], [-1.97, -1.59, 39.79], [-2.54, -3.9, 39.83], [-8.46, -7.76, 39.68], [-10.69, -8.09, 39.58], [-4.76, -3.67, 39.57], [-4.05, -8.42, 39.49], [-6.98, -3.41, 39.37], [-7.57, -5.72, 39.35], [-4.11, -1.46, 39.25], [-4.57, -6.81, 37.97], [-7.07, -0.6, 37.9], [-1.15, -2.26, 37.85], [-11.16, -6.75, 37.8], [-1.99, -4.46, 37.7], [-4.9, -0.03, 37.73], [-8.71, -4.88, 37.62], [-4.29, -4.56, 37.55], [-6.74, -6.95, 37.57], [-7.86, -2.68, 37.46], [-4.04, -1.37, 36.13], [-10.86, -8.24, 36.07], [-4.28, -8.04, 36.05], [-6.73, -3.8, 35.86], [-1.8, -1.43, 35.8], [-7.72, -5.87, 35.8], [-8.7, -7.94, 35.74], [-2.28, -3.7, 35.55], [-4.57, -3.51, 35.53], [-8.43, -1.5, 35.47], [-4.61, -0.18, 34.13], [-8.69, -4.79, 34.03], [-11.14, -7.18, 34.05], [-6.72, -6.86, 33.98], [-4.56, -7.28, 33.9], [-7.57, -2.83, 33.87], [-4.27, -5.0, 33.8], [-2.45, -0.6, 33.75], [-5.4, -2.27, 33.69], [-1.98, -4.93, 33.63], [-8.36, -1.4, 32.28], [-7.86, -6.03, 32.2], [-8.45, -8.34, 32.17], [-2.52, -3.34, 32.08], [-4.76, -3.65, 31.96], [-10.68, -8.09, 31.96], [-6.99, -3.97, 31.84], [-4.03, -7.84, 31.75], [-1.66, -1.28, 31.72], [-10.03, -5.9, 31.64], [-7.53, -2.35, 30.29], [-4.09, -5.05, 30.25], [-7.03, -6.73, 30.22], [-5.22, -2.31, 30.12], [-4.92, -0.04, 30.05], [-1.93, -4.44, 30.07], [-2.74, -0.46, 29.9], [-7.27, -0.09, 29.85], [-9.68, -2.5, 29.87], [-4.88, -7.15, 29.8], [-10.0, -5.8, 28.47], [-4.93, -3.85, 28.43], [-7.26, -3.67, 28.42], [-3.79, -8.23, 28.1], [-7.76, -5.93, 28.18], [-1.69, -1.48, 27.98], [-2.79, -3.45, 28.11], [-8.12, -8.18, 27.92], [-10.48, -7.97, 27.77], [-5.52, -5.94, 27.83], [-1.65, -4.63, 26.53], [-2.74, -0.33, 26.16], [-5.21, -2.92, 26.38], [-9.59, -2.6, 26.3], [-7.48, -3.04, 26.29], [-4.69, -7.25, 26.33], [-7.12, -0.77, 26.45], [-8.44, -5.31, 26.13], [-2.7, -6.51, 26.02], [-4.89, -0.81, 26.23]], "largest_force_eV_per_A": 0.036}, "run_times": ["structure search with the learned potential PET-MAD and D3 (262 atoms): 590 s on 16 vCPUs (AMD EPYC).", "r²SCAN+rVV10 potentials and edges of a bulk crystal in our DFT code (2 atoms): 6 s on 16 vCPUs (Intel Xeon).", "HSE06 band edges of a bulk crystal in our DFT code (2 atoms): 4 s on 16 vCPUs (AMD EPYC).", "r²SCAN+rVV10 potentials and edges of a bulk crystal in our DFT code (40 atoms): 15 s on 16 vCPUs (AMD EPYC).", "HSE06 band edges of a bulk crystal in our DFT code (40 atoms): 206 s on 60 vCPUs (AMD EPYC).", "r²SCAN+rVV10 relaxation of a slab in our DFT code, 4 runs (100 to 262 atoms): 189 to 4,273 s each on 16 vCPUs (AMD EPYC).", "r²SCAN+rVV10 single point of a slab in our DFT code, 2 runs (262 atoms): 812 to 939 s each on 60 vCPUs (AMD EPYC).", "r²SCAN+rVV10 relaxation of a slab in our DFT code (162 atoms): 73 s on 16 vCPUs (AMD EPYC).", "r²SCAN+rVV10 single point of a slab in our DFT code (162 atoms): 72 s on 16 vCPUs (AMD EPYC).", "r²SCAN+rVV10 single point of a slab in our DFT code, 2 runs (100 atoms): 314 to 386 s each on 16 vCPUs (Intel Xeon)."]}